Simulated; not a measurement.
{"material": "Pm-3m NdCd(110) on P4mm PbTiO₃(100)", "family": "metals on semiconductors and insulators", "design": {"substrate": "PbTiO3", "film": "NdCd", "fit": 1}, "method": "One abrupt interface between two stoichiometric slabs in vacuum, at 0 K, with the film strained to the substrate. Indices are on the axes of each space group's standard setting. Each crystal was relaxed beforehand in r²SCAN+rVV10 in VASP. The learned potential PET-MAD ranked its faces and endings, and with D3 chose the arrangement, and but for magnetic metals and some other magnets set the film's thinning and inner displacements and each slab's far face, which DFT holds as they are. r²SCAN+rVV10 in our DFT code (PAW, 480 eV, dipole correction) relaxed up to 6 Å on each side of the interface, and the same atoms of each slab alone, for up to three pairs of endings. The values are those of the pair with the highest work of separation less the cost of its two cuts, which is the potential's less what the bare slabs gain in DFT. Band edges are those of the unstrained bulk crystals in HSE06, plus any spin–orbit shift from r²SCAN in VASP, lined up by the atoms' potentials in each slab's middle, and followed to the interface along any field there.", "check_against_measurements": {"summary": "The barriers were compared with published measurements on 249 pairs, whatever face was measured and with a pair's two barriers related by its measured gap, and were 0.45 eV off for electrons and 0.53 for holes (root mean square), with the largest misses on wide gaps. Their differences between two substrates under one metal beat predicting none, though for electrons only narrowly without the gaps of over 5 eV, but those between two metals on one substrate didn't: they were 0.44 eV off against 0.38, though 70% of those measured at 0.2 eV or more had the right sign. The works were compared with those of 62 pairs, mostly from liquid drops on ceramics or glass and then raised by 28% (the median by which the solid metals' calculated surface energies exceed their liquids' measured surface tensions), and were 0.76 J/m² too high on average, most of all on nitrides, SiC and diamond, and their differences were worse than predicting none (1.04 against 0.54 J/m²). The dipole is unchecked. Where two metals' barriers were calculated to differ by 0.65 eV or more, the measured difference was typically a third of that, so a ranking of metals is the calculation's, and may not hold in real contacts. The 25 electron barriers that were calculated at 0.6 eV or less, with 1.5 eV or more for holes, were 0.5 eV too low on average. About a fifth of the library was added after this comparison: most of its magnets, ordered alloys and semimetals, every crystal of over 24 atoms, and those with Pr, Nd or a noble gas. Eleven electron barriers with those metals, seven of them Cr's, were then 0.77 eV off, or 0.43 without Cr on BN, which was 2.2 eV too low. Three more were stopped unfinished.", "properties": {"electron barrier": {"bar": "missed, with an error in a change of substrate of 0.63 eV, against a bar of 0.40 and 1.31 for predicting no change", "least_change_taken_as_resolved": "0.65 eV"}, "hole barrier": {"bar": "missed, with an error in a change of substrate of 0.80 eV, against a bar of 0.40 and 1.71 for predicting no change", "least_change_taken_as_resolved": "0.8 eV"}}, "failed": {"a barrier's change between two metals on one substrate": "an error of 0.44 eV, against a bar of 0.40 and 0.38 for predicting no change", "work of separation": "an error in a change of 1.04 J/m², against a bar of 0.45 and 0.54 for predicting no change"}}, "known_limit": "Against measurements of liquid metals on crystals with a gap, this method's works of separation did worse than predicting no change. They are those of ideal, clean faces, and can be many times the measured ones, above all on diamond, SiC and nitrides.", "warnings": ["The 4f electrons of Nd are held in the core, as for a trivalent atom, by pslibrary's PAW files with an added f projector that was set by agreement with VASP.", "Nothing tests how far the two crystals would react in time, or whether this interface could be grown. Other faces, endings or oxygen contents can give very different values."], "caution": "Some of these results are doubtful; see the notes after them.", "substrate": {"formula": "PbTiO3", "space_group": "P4mm", "lattice_lengths_A": [3.895, 3.895, 4.133], "face": "(100)", "cells_in_the_ending": 1, "outer_planes_before_relaxing": "TiO₂, PbO at 1.9 Å", "on_the_relaxed_bare_face": "each element's outermost atom lies at a depth of 0.0 Å for O, 0.2 Å for Ti and 1.7 Å for Pb", "hse06_gap_eV": 2.86, "r2scan_rvv10_gap_without_spin_orbit_coupling_eV": 2.0, "spin_orbit_coupling_included": true, "bare_ionisation_energy_eV": 6.22, "bare_electron_affinity_eV": 3.36}, "film": {"formula": "NdCd", "space_group": "Pm-3m", "lattice_lengths_A": [3.823, 3.823, 3.823], "face": "(110)", "cells_in_the_ending": 1, "outer_planes_before_relaxing": "NdCd, NdCd at 2.7 Å", "on_the_relaxed_bare_face": "each element's outermost atom lies at a depth of 0.0 Å for Cd and 0.1 Å for Nd", "note": "The lattice lengths are the unstrained crystal's, and the bare levels the strained film's.", "bare_work_function_eV": 3.52}, "fit": "3 cells of NdCd(110) on 4 of PbTiO₃(100), with [001] along [010], in 64.4 Å² and 130 atoms; the film is strained by +1.9% and +1.9% in the plane and −1.9% along its normal", "values": {"electron_barrier_eV": 0.2, "hole_barrier_eV": 2.66, "work_of_separation_J_per_m2": 2.33, "shortest_distance_across_A": 2.37, "interface_dipole_eV": -0.04}, "standard_errors": {"electron_barrier_eV": 0.2, "hole_barrier_eV": 0.2, "interface_dipole_eV": 0.2}, "definitions": {"electron_barrier_eV": "The substrate's conduction edge less the Fermi level.", "hole_barrier_eV": "The Fermi level less the substrate's valence edge.", "work_of_separation_J_per_m2": "The energy to part the interface into two relaxed slabs, with the film still strained.", "shortest_distance_across_A": "The shortest distance between an atom of the substrate and one of the film.", "interface_dipole_eV": "How far joining raises the film's levels against the substrate's, from where a common vacuum level puts them.", "standard_errors": "Rough allowances for tied endings, a field in a slab, charge in r²SCAN's bands or a semimetal's gap on the k-mesh. They aren't statistical, and leave out the method's own error."}, "search": ["the learned potential PET-MAD, with D3's dispersion, relaxed 32 placings of 2 pairs of endings, and has a work of separation of 2.46 J/m² for this one", "PbTiO₃ ends, before relaxing and in one cell of its face, in TiO₂, PbO at 1.9 Å", "NdCd ends, before relaxing and in one cell of its face, in NdCd, NdCd at 2.7 Å", "the potential has no spin, and was given La in place of Nd"], "other_endings": ["in the same DFT with PbTiO₃ ending in PbO, TiO₂ at 1.9 Å, which ranks 0.50 J/m² behind: electron barrier 0.56 eV, hole barrier 2.30 eV, dipole +0.68 eV and work of separation 1.84 J/m², with a bare ionisation energy of 5.13 eV for PbTiO₃ and Nd–O nearest across (its joined cell's furthest atom, of Pb, moved 3.20 Å; less sure, for a rearranged joined cell and the start of a reaction or of mixing)"], "bonding": "shortest distance across 2.37 Å (Nd–O, the film's atom first); contacts within 1.17 times their covalent radii and 0.7 Å of both atoms' shortest: Nd–O 18.6 per nm² at 2.37–2.83 Å, Cd–Ti 4.7 per nm² at 3.03–3.15 Å", "structure": {"cell_A": [[3.895, 0.0, 0.0], [0.0, 16.532, 0.0], [0.0, 0.0, 44.8]], "symbols": "Pb O Ti O O Pb O Ti O O Pb O Ti O O Pb O Ti O O Pb O Ti O O Pb O Ti O O Pb O Ti O O Pb O Ti O O Pb O Ti O O Pb O Ti O O Pb O Ti O O Pb O Ti O O Pb O Ti O O Pb O Ti O O Pb O Ti O O Pb O Ti O O Pb O Ti O O Pb O Ti O O Pb O Ti O O Pb O Ti O O Nd Cd Nd Cd Nd Cd Nd Cd Nd Cd Nd Cd Nd Cd Nd Cd Nd Cd Nd Cd Nd Cd Nd Cd Nd Cd Nd Cd Nd Cd", "substrate_atoms": 100, "positions_from_the_learned_potential_A": [[0.01, 16.36, 6.82], [1.95, 2.58, 6.81], [1.95, 2.21, 8.65], [1.94, 0.44, 8.67], [3.89, 2.58, 8.69], [0.01, 16.52, 10.68], [1.94, 2.56, 10.66], [1.95, 2.23, 12.59], [1.95, 0.44, 12.59], [0.0, 2.54, 12.59], [0.0, 0.02, 14.54], [1.95, 2.54, 14.54], [1.95, 2.23, 16.49], [1.95, 0.44, 16.49], [0.0, 2.54, 16.49], [0.0, 0.02, 18.43], [1.95, 2.54, 18.43], [1.95, 2.24, 20.34], [1.95, 0.44, 20.41], [0.0, 2.54, 20.42], [0.0, 0.07, 22.23], [1.95, 2.43, 22.35], [1.95, 2.53, 24.16], [1.95, 0.55, 24.65], [0.0, 2.46, 24.55], [0.01, 3.96, 6.82], [1.95, 6.71, 6.81], [1.95, 6.35, 8.65], [1.94, 4.57, 8.67], [3.89, 6.71, 8.69], [0.01, 4.12, 10.68], [1.94, 6.69, 10.66], [1.95, 6.36, 12.59], [1.95, 4.58, 12.59], [0.0, 6.68, 12.59], [0.0, 4.15, 14.54], [1.95, 6.68, 14.54], [1.95, 6.36, 16.49], [1.95, 4.58, 16.49], [0.0, 6.68, 16.49], [0.0, 4.15, 18.43], [1.95, 6.68, 18.43], [1.95, 6.4, 20.35], [1.95, 4.57, 20.46], [0.0, 6.65, 20.4], [0.0, 4.31, 22.15], [1.95, 6.72, 22.29], [1.95, 6.28, 24.22], [1.95, 4.46, 24.2], [0.0, 6.63, 24.25], [0.01, 8.09, 6.82], [1.95, 10.85, 6.81], [1.95, 10.48, 8.65], [1.94, 8.7, 8.67], [3.89, 10.84, 8.69], [0.01, 8.25, 10.68], [1.94, 10.82, 10.66], [1.95, 10.5, 12.59], [1.95, 8.71, 12.59], [0.0, 10.81, 12.59], [0.0, 8.28, 14.54], [1.95, 10.81, 14.54], [1.95, 10.5, 16.49], [1.95, 8.71, 16.49], [0.0, 10.81, 16.49], [0.0, 8.28, 18.43], [1.95, 10.81, 18.43], [1.95, 10.5, 20.37], [1.95, 8.71, 20.39], [3.9, 10.84, 20.42], [0.0, 8.28, 22.29], [1.95, 10.81, 22.37], [1.95, 10.54, 24.3], [1.95, 8.65, 24.5], [0.0, 10.67, 24.51], [0.01, 12.23, 6.82], [1.95, 14.98, 6.81], [1.95, 14.61, 8.65], [1.94, 12.84, 8.67], [3.89, 14.98, 8.69], [0.01, 12.38, 10.68], [1.94, 14.96, 10.66], [1.95, 14.63, 12.59], [1.95, 12.84, 12.59], [0.0, 14.94, 12.59], [0.0, 12.41, 14.54], [1.95, 14.94, 14.54], [1.95, 14.63, 16.49], [1.95, 12.84, 16.49], [0.0, 14.94, 16.49], [0.0, 12.41, 18.43], [1.95, 14.94, 18.43], [1.95, 14.67, 20.38], [1.95, 12.88, 20.47], [0.0, 14.97, 20.45], [0.0, 12.43, 22.23], [1.95, 15.03, 22.4], [1.95, 14.75, 24.32], [1.95, 12.84, 24.47], [0.0, 14.94, 24.56], [0.01, 1.56, 37.99], [1.96, 15.34, 37.79], [0.01, 15.34, 35.12], [1.97, 1.57, 35.35], [0.01, 1.57, 32.43], [1.96, 15.34, 32.43], [0.01, 15.5, 29.91], [1.96, 1.52, 28.99], [0.0, 0.53, 26.03], [1.95, 14.9, 27.53], [0.01, 12.58, 37.99], [1.96, 9.83, 37.79], [0.01, 9.83, 35.12], [1.97, 12.59, 35.35], [0.01, 12.59, 32.43], [1.96, 9.83, 32.43], [0.01, 9.95, 29.92], [1.97, 12.72, 29.55], [0.0, 12.7, 26.07], [1.96, 10.51, 27.53], [0.01, 7.07, 37.99], [1.96, 4.32, 37.79], [0.01, 4.32, 35.12], [1.97, 7.08, 35.35], [0.01, 7.08, 32.43], [1.96, 4.32, 32.43], [0.0, 4.18, 29.53], [1.97, 7.23, 29.55], [0.0, 8.3, 26.02], [1.94, 5.59, 27.16]], "relaxed_positions_A": [[0.01, 16.36, 6.82], [1.95, 2.58, 6.81], [1.95, 2.21, 8.65], [1.94, 0.44, 8.67], [3.89, 2.58, 8.69], [0.01, 16.52, 10.68], [1.94, 2.56, 10.66], [1.95, 2.23, 12.59], [1.95, 0.44, 12.59], [0.0, 2.54, 12.59], [0.0, 0.02, 14.54], [1.95, 2.54, 14.54], [1.95, 2.23, 16.49], [1.95, 0.44, 16.49], [0.0, 2.54, 16.49], [0.0, 0.02, 18.43], [1.95, 2.54, 18.43], [1.95, 2.26, 20.35], [1.95, 0.45, 20.42], [0.0, 2.56, 20.43], [0.0, 0.08, 22.21], [1.95, 2.45, 22.4], [1.95, 2.48, 24.22], [1.95, 0.54, 24.65], [0.0, 2.4, 24.55], [0.01, 3.96, 6.82], [1.95, 6.71, 6.81], [1.95, 6.35, 8.65], [1.94, 4.57, 8.67], [3.89, 6.71, 8.69], [0.01, 4.12, 10.68], [1.94, 6.69, 10.66], [1.95, 6.36, 12.59], [1.95, 4.58, 12.59], [0.0, 6.68, 12.59], [0.0, 4.15, 14.54], [1.95, 6.68, 14.54], [1.95, 6.36, 16.49], [1.95, 4.58, 16.49], [0.0, 6.68, 16.49], [0.0, 4.15, 18.43], [1.95, 6.68, 18.43], [1.95, 6.4, 20.38], [1.95, 4.57, 20.49], [0.0, 6.67, 20.43], [0.0, 4.26, 22.2], [1.95, 6.72, 22.35], [1.95, 6.25, 24.26], [1.95, 4.45, 24.26], [0.0, 6.65, 24.33], [0.01, 8.09, 6.82], [1.95, 10.85, 6.81], [1.95, 10.48, 8.65], [1.94, 8.7, 8.67], [3.89, 10.84, 8.69], [0.01, 8.25, 10.68], [1.94, 10.82, 10.66], [1.95, 10.5, 12.59], [1.95, 8.71, 12.59], [0.0, 10.81, 12.59], [0.0, 8.28, 14.54], [1.95, 10.81, 14.54], [1.95, 10.5, 16.49], [1.95, 8.71, 16.49], [0.0, 10.81, 16.49], [0.0, 8.28, 18.43], [1.95, 10.81, 18.43], [1.95, 10.5, 20.39], [1.95, 8.7, 20.41], [3.9, 10.84, 20.42], [0.0, 8.26, 22.28], [1.95, 10.82, 22.38], [1.95, 10.54, 24.32], [1.95, 8.69, 24.57], [0.0, 10.7, 24.48], [0.01, 12.23, 6.82], [1.95, 14.98, 6.81], [1.95, 14.61, 8.65], [1.94, 12.84, 8.67], [3.89, 14.98, 8.69], [0.01, 12.38, 10.68], [1.94, 14.96, 10.66], [1.95, 14.63, 12.59], [1.95, 12.84, 12.59], [0.0, 14.94, 12.59], [0.0, 12.41, 14.54], [1.95, 14.94, 14.54], [1.95, 14.63, 16.49], [1.95, 12.84, 16.49], [0.0, 14.94, 16.49], [0.0, 12.41, 18.43], [1.95, 14.94, 18.43], [1.95, 14.68, 20.4], [1.95, 12.87, 20.47], [0.0, 14.98, 20.44], [0.0, 12.42, 22.19], [1.95, 15.04, 22.4], [1.95, 14.74, 24.32], [1.95, 12.86, 24.47], [0.0, 14.96, 24.54], [0.0, 1.52, 37.89], [1.95, 15.3, 37.69], [0.0, 15.3, 35.02], [1.96, 1.53, 35.25], [0.0, 1.52, 32.33], [1.95, 15.3, 32.33], [0.0, 15.51, 29.77], [1.95, 1.48, 28.86], [0.0, 0.44, 26.0], [1.95, 14.85, 27.47], [0.0, 12.54, 37.89], [1.95, 9.79, 37.69], [0.0, 9.78, 35.02], [1.96, 12.55, 35.25], [0.0, 12.54, 32.33], [1.95, 9.79, 32.33], [0.0, 9.9, 29.75], [1.95, 12.7, 29.49], [0.0, 12.71, 25.99], [1.95, 10.6, 27.43], [0.0, 7.03, 37.89], [1.95, 4.28, 37.69], [0.0, 4.27, 35.02], [1.96, 7.04, 35.25], [0.0, 7.03, 32.33], [1.95, 4.28, 32.33], [0.0, 4.15, 29.48], [1.95, 7.2, 29.59], [0.0, 8.34, 26.03], [1.95, 5.66, 27.23]], "largest_force_eV_per_A": 0.043}, "notes_on_the_results": {"warnings": ["The Fermi level has reached r²SCAN's own conduction band, whose carriers hold it back, so the barriers are less sure. The edges are read just behind the relaxed atoms.", "The joined cell has rearranged, moving an atom of Nd in NdCd by 1.6 Å, and another search could end elsewhere."]}, "run_times": ["structure search with the learned potential PET-MAD and D3 (130 atoms): 239 s on 16 vCPUs (AMD EPYC).", "r²SCAN+rVV10 potentials and edges of a bulk crystal in our DFT code (5 atoms): 4 s on 16 vCPUs (AMD EPYC).", "HSE06 band edges of a bulk crystal in our DFT code (5 atoms): 10 s on 16 vCPUs (AMD EPYC).", "r²SCAN+rVV10 relaxation of a slab in our DFT code, 6 runs (30 to 130 atoms): 73 to 1,591 s each on 16 vCPUs (AMD EPYC, Intel Xeon).", "r²SCAN+rVV10 single point of a slab in our DFT code, 5 runs (30 to 130 atoms): 42 to 296 s each on 16 vCPUs (AMD EPYC, Intel Xeon)."]}